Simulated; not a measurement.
{"series": "Selective deposition: RuO₄ [ruthenium tetroxide] on a layer of each inhibitor on bare Cu(111)", "what_changes": "the inhibitor", "about": "These values are gathered from the members' own records, and the series may have further members that aren't given here. A pair of members is compared in the methods that have both. The methods disagree on it if two put it in opposite orders, each by more than any stated margin, and it's otherwise too close to tell if one is within that margin. Signs are counted likewise. A percentage is null where the mean size is within the margin. Agreement between methods doesn't show that they're right.", "quantities": [{"quantity": "the whole precursor's adsorption energy on the full layer, in eV", "methods_and_checks": ["Plane-wave PAW DFT on slabs in the DFT code. Learned potentials proposed the structures, r²SCAN+rVV10 converged them, and any other method is a single point on those. Energies have no zero-point terms. Each member has the fastest of its searched reactions, by transition-state theory at 250 °C and 10 Pa, so the sort can change along the series. A product can fall back until its by-product leaves, or until a further step uses it up, which is assumed to take a second. An H atom that splits off an arriving molecule on a metal is assumed not to return. The layer is one packing in a small periodic cell, on an ideal slab, and a missing molecule repeats in every cell. A real layer has a range of gaps, and boundaries and dirt, and can spread aside to make room. A co-reactant can also change it, as by hydrolysing a silane's remaining ligands. So these numbers don't say whether a real film grows. No barrier in a layer has been checked against a measurement. Forty cases on layers were searched again, from another seed and with twice the effort. In r²SCAN+rVV10, 76 bound states moved by 0.06 eV on average (5% of the binding), and three were lower by 0.2 to 0.9 eV. 126 reactions' tops moved by 0.15 eV (13% of their mean distance from the gas's level): 12 were lower by 0.2 to 1.3 eV, and 14 higher by 0.2 to 1.0. So the fastest rate at 250 °C moved over a hundredfold on 17 of 75 faces. Both searches share their potentials and their rules for sites, and can miss the same path. These are calculated steps on ideal slabs, and no forecast of whether or where a film grows, even where the methods agree. A rule that we built on such steps called 22 of 50 published cases of selective deposition rightly (44%), where always saying “no selectivity” gets 25."], "members": [{"member": "BuCCH [1-hexyne]", "note": "It binds more strongly beyond a barrier to its entry. It's held by a transfer of charge, with no bond, and so this depends on its coverage.", "r²SCAN+rVV10": -1.09, "rev-vdW-DF2": -0.94, "optB88-vdW": -1.06}, {"member": "BuNH₂ [butylamine]", "note": "It binds more strongly beyond a barrier to its entry. It's held by a transfer of charge, with no bond, and so this depends on its coverage.", "r²SCAN+rVV10": -0.85, "rev-vdW-DF2": -0.74, "optB88-vdW": -0.85}, {"member": "BuPO₃H₂ [butylphosphonic acid]", "note": "It's held by a transfer of charge, with no bond, and so this depends on its coverage.", "rev-vdW-DF2": -0.39, "optB88-vdW": -0.55}, {"member": "BuSH [butanethiol]", "note": "It's held by a transfer of charge, with no bond, and so this depends on its coverage.", "r²SCAN+rVV10": -0.9, "rev-vdW-DF2": -0.8, "optB88-vdW": -0.94}, {"member": "CF₃COOH [trifluoroacetic acid]", "note": "It binds more strongly beyond a barrier to its entry.", "r²SCAN+rVV10": -0.27, "rev-vdW-DF2": -0.2, "optB88-vdW": -0.34}, {"member": "EtI [iodoethane]", "r²SCAN+rVV10": -3.02, "rev-vdW-DF2": -2.18, "optB88-vdW": -2.4}, {"member": "EtOH [ethanol]", "r²SCAN+rVV10": -3.35, "rev-vdW-DF2": -2.31, "optB88-vdW": -2.51}, {"member": "EtSH [ethanethiol]", "note": "It's held by a transfer of charge, with no bond, and so this depends on its coverage.", "r²SCAN+rVV10": -1.06, "rev-vdW-DF2": -0.85, "optB88-vdW": -1.0}, {"member": "Et₂S [diethyl sulfide]", "r²SCAN+rVV10": -3.73, "rev-vdW-DF2": -2.65, "optB88-vdW": -2.75}, {"member": "HCOOH [formic acid]", "r²SCAN+rVV10": -1.59, "rev-vdW-DF2": -0.9, "optB88-vdW": -1.1}, {"member": "Hacac [acetylacetone (enol)]", "r²SCAN+rVV10": -4.05, "rev-vdW-DF2": -2.95, "optB88-vdW": -3.15}, {"member": "Hhfac [hexafluoroacetylacetone (enol)]", "r²SCAN+rVV10": -3.74, "rev-vdW-DF2": -2.46, "optB88-vdW": -2.66}, {"member": "Hthd [2,2,6,6-tetramethyl-3,5-heptanedione (enol)]", "r²SCAN+rVV10": -4.1, "rev-vdW-DF2": -2.99, "optB88-vdW": -3.22}, {"member": "IMe [1,3-dimethylimidazol-2-ylidene]", "r²SCAN+rVV10": -3.42, "rev-vdW-DF2": -2.38, "optB88-vdW": -2.62}, {"member": "MeSH [methanethiol]", "note": "It's held by a transfer of charge, with no bond, and so this depends on its coverage.", "r²SCAN+rVV10": -0.95, "rev-vdW-DF2": -0.81, "optB88-vdW": -0.94}, {"member": "OctPO₃H₂ [octylphosphonic acid]", "r²SCAN+rVV10": -0.5, "rev-vdW-DF2": -0.32, "optB88-vdW": -0.44}, {"member": "PhSH [benzenethiol]", "note": "It's held by a transfer of charge, with no bond, and so this depends on its coverage.", "r²SCAN+rVV10": -0.93, "rev-vdW-DF2": -0.81, "optB88-vdW": -0.94}, {"member": "Si(nPr)Cl₃ [trichloro(propyl)silane]", "note": "It binds more strongly beyond a barrier to its entry.", "rev-vdW-DF2": -0.53, "optB88-vdW": -0.68}, {"member": "SiMe₂(nBu)(NMe₂) [butyl(dimethylamino)dimethylsilane]", "r²SCAN+rVV10": -4.08, "rev-vdW-DF2": -3.01, "optB88-vdW": -3.2}, {"member": "SiMe₂(nOct)(NMe₂) [(dimethylamino)dimethyl(octyl)silane]", "r²SCAN+rVV10": -4.01, "rev-vdW-DF2": -2.89, "optB88-vdW": -3.08}, {"member": "aniline", "rev-vdW-DF2": -0.55, "optB88-vdW": -0.66}, {"member": "benzotriazole", "note": "It binds more strongly beyond a barrier to its entry. It's held by a transfer of charge, with no bond, and so this depends on its coverage.", "r²SCAN+rVV10": -0.75, "rev-vdW-DF2": -0.62, "optB88-vdW": -0.76}, {"member": "hexyne [3-hexyne]", "r²SCAN+rVV10": -3.48, "rev-vdW-DF2": -2.53, "optB88-vdW": -2.81}, {"member": "iPrOH [isopropanol]", "r²SCAN+rVV10": -3.6, "rev-vdW-DF2": -2.59, "optB88-vdW": -2.79}, {"member": "nPrCOOH [butanoic acid]", "note": "It binds more strongly beyond a barrier to its entry. It's held by a transfer of charge, with no bond, and so this depends on its coverage.", "r²SCAN+rVV10": -0.77, "rev-vdW-DF2": -0.55, "optB88-vdW": -0.71}, {"member": "pyridine", "r²SCAN+rVV10": -2.71, "rev-vdW-DF2": -1.63, "optB88-vdW": -1.85}, {"member": "pyrrole", "r²SCAN+rVV10": -3.3, "rev-vdW-DF2": -2.3, "optB88-vdW": -2.51}, {"member": "tBuCOOH [pivalic acid]", "r²SCAN+rVV10": -3.64, "rev-vdW-DF2": -2.31, "optB88-vdW": -2.5}, {"member": "thiophene", "note": "It binds more strongly beyond a barrier to its entry. It's held by a transfer of charge, with no bond, and so this depends on its coverage.", "r²SCAN+rVV10": -1.01, "rev-vdW-DF2": -0.84, "optB88-vdW": -0.95}, {"member": "triazole [1,2,4-triazole]", "note": "It binds more strongly beyond a barrier to its entry.", "r²SCAN+rVV10": -0.48, "rev-vdW-DF2": -0.41, "optB88-vdW": -0.54}]}, {"quantity": "the energy of the fastest reaction's top on the full layer, from the reactants, in eV"}, {"quantity": "the whole precursor's adsorption energy on the layer with one molecule missing, in eV", "methods_and_checks": ["Plane-wave PAW DFT on slabs in the DFT code. Learned potentials proposed the structures, r²SCAN+rVV10 converged them, and any other method is a single point on those. Energies have no zero-point terms. Each member has the fastest of its searched reactions, by transition-state theory at 250 °C and 10 Pa, so the sort can change along the series. A product can fall back until its by-product leaves, or until a further step uses it up, which is assumed to take a second. An H atom that splits off an arriving molecule on a metal is assumed not to return. The layer is one packing in a small periodic cell, on an ideal slab, and a missing molecule repeats in every cell. A real layer has a range of gaps, and boundaries and dirt, and can spread aside to make room. A co-reactant can also change it, as by hydrolysing a silane's remaining ligands. So these numbers don't say whether a real film grows. No barrier in a layer has been checked against a measurement. Forty cases on layers were searched again, from another seed and with twice the effort. In r²SCAN+rVV10, 76 bound states moved by 0.06 eV on average (5% of the binding), and three were lower by 0.2 to 0.9 eV. 126 reactions' tops moved by 0.15 eV (13% of their mean distance from the gas's level): 12 were lower by 0.2 to 1.3 eV, and 14 higher by 0.2 to 1.0. So the fastest rate at 250 °C moved over a hundredfold on 17 of 75 faces. Both searches share their potentials and their rules for sites, and can miss the same path. These are calculated steps on ideal slabs, and no forecast of whether or where a film grows, even where the methods agree. A rule that we built on such steps called 22 of 50 published cases of selective deposition rightly (44%), where always saying “no selectivity” gets 25."], "members": [{"member": "BuCCH [1-hexyne]", "r²SCAN+rVV10": -3.69, "rev-vdW-DF2": -2.69, "optB88-vdW": -2.88}, {"member": "BuNH₂ [butylamine]", "r²SCAN+rVV10": -3.59, "rev-vdW-DF2": -2.62, "optB88-vdW": -2.87}, {"member": "BuPO₃H₂ [butylphosphonic acid]", "note": "It binds more strongly beyond a barrier to its entry. It's held by a transfer of charge, with no bond, and so this depends on its coverage.", "r²SCAN+rVV10": -0.88, "rev-vdW-DF2": -0.64, "optB88-vdW": -0.79}, {"member": "BuSH [butanethiol]", "r²SCAN+rVV10": -3.24, "rev-vdW-DF2": -2.38, "optB88-vdW": -2.56}, {"member": "CF₃COOH [trifluoroacetic acid]", "r²SCAN+rVV10": -3.52, "rev-vdW-DF2": -2.4, "optB88-vdW": -2.61}, {"member": "EtI [iodoethane]", "r²SCAN+rVV10": -3.74, "rev-vdW-DF2": -2.74, "optB88-vdW": -2.9}, {"member": "EtOH [ethanol]", "r²SCAN+rVV10": -3.78, "rev-vdW-DF2": -2.79, "optB88-vdW": -2.98}, {"member": "EtSH [ethanethiol]", "r²SCAN+rVV10": -3.02, "rev-vdW-DF2": -2.25, "optB88-vdW": -2.48}, {"member": "Et₂S [diethyl sulfide]", "r²SCAN+rVV10": -4.0, "rev-vdW-DF2": -2.95, "optB88-vdW": -3.11}, {"member": "HCOOH [formic acid]", "r²SCAN+rVV10": -2.51, "rev-vdW-DF2": -1.74, "optB88-vdW": -1.91}, {"member": "Hacac [acetylacetone (enol)]", "r²SCAN+rVV10": -4.04, "rev-vdW-DF2": -2.96, "optB88-vdW": -3.13}, {"member": "Hhfac [hexafluoroacetylacetone (enol)]", "r²SCAN+rVV10": -3.76, "rev-vdW-DF2": -2.63, "optB88-vdW": -2.82}, {"member": "Hthd [2,2,6,6-tetramethyl-3,5-heptanedione (enol)]", "note": "The full layer's own pose binds less well without the missing molecule.", "r²SCAN+rVV10": -3.93, "rev-vdW-DF2": -2.9, "optB88-vdW": -3.07}, {"member": "IMe [1,3-dimethylimidazol-2-ylidene]", "r²SCAN+rVV10": -4.15, "rev-vdW-DF2": -2.98, "optB88-vdW": -3.14}, {"member": "MeSH [methanethiol]", "r²SCAN+rVV10": -3.01, "rev-vdW-DF2": -2.25, "optB88-vdW": -2.39}, {"member": "OctPO₃H₂ [octylphosphonic acid]", "note": "It binds more strongly beyond a barrier to its entry.", "r²SCAN+rVV10": -0.61, "rev-vdW-DF2": -0.45, "optB88-vdW": -0.57}, {"member": "PhSH [benzenethiol]", "note": "It binds more strongly beyond a barrier to its entry. It's held by a transfer of charge, with no bond, and so this depends on its coverage.", "r²SCAN+rVV10": -0.9, "rev-vdW-DF2": -0.7, "optB88-vdW": -0.84}, {"member": "Si(nPr)Cl₃ [trichloro(propyl)silane]", "r²SCAN+rVV10": -3.63, "rev-vdW-DF2": -2.57, "optB88-vdW": -2.74}, {"member": "SiMe₂(nBu)(NMe₂) [butyl(dimethylamino)dimethylsilane]", "note": "The full layer's own pose binds less well without the missing molecule.", "r²SCAN+rVV10": -3.87, "rev-vdW-DF2": -2.8, "optB88-vdW": -2.95}, {"member": "SiMe₂(nOct)(NMe₂) [(dimethylamino)dimethyl(octyl)silane]", "r²SCAN+rVV10": -3.92, "rev-vdW-DF2": -2.89, "optB88-vdW": -3.06}, {"member": "aniline", "note": "It binds more strongly beyond a barrier to its entry. It's held by a transfer of charge, with no bond, and so this depends on its coverage.", "rev-vdW-DF2": -0.53, "optB88-vdW": -0.7}, {"member": "benzotriazole", "note": "It binds more strongly beyond a barrier to its entry. It's held by a transfer of charge, with no bond, and so this depends on its coverage.", "r²SCAN+rVV10": -0.77, "rev-vdW-DF2": -0.53, "optB88-vdW": -0.67}, {"member": "hexyne [3-hexyne]", "r²SCAN+rVV10": -3.48, "rev-vdW-DF2": -2.44, "optB88-vdW": -2.64}, {"member": "iPrOH [isopropanol]", "r²SCAN+rVV10": -3.75, "rev-vdW-DF2": -2.69, "optB88-vdW": -2.86}, {"member": "nPrCOOH [butanoic acid]", "note": "It binds more strongly beyond a barrier to its entry. It's held by a transfer of charge, with no bond, and so this depends on its coverage.", "r²SCAN+rVV10": -1.01, "optB88-vdW": -0.85}, {"member": "pyridine", "r²SCAN+rVV10": -3.63, "rev-vdW-DF2": -2.67, "optB88-vdW": -2.9}, {"member": "pyrrole", "r²SCAN+rVV10": -3.55, "rev-vdW-DF2": -2.56, "optB88-vdW": -2.76}, {"member": "tBuCOOH [pivalic acid]", "r²SCAN+rVV10": -4.1, "rev-vdW-DF2": -3.04, "optB88-vdW": -3.21}, {"member": "thiophene", "r²SCAN+rVV10": -3.7, "rev-vdW-DF2": -2.6, "optB88-vdW": -2.75}, {"member": "triazole [1,2,4-triazole]", "r²SCAN+rVV10": -3.45, "rev-vdW-DF2": -2.28, "optB88-vdW": -2.47}]}, {"quantity": "the energy of the fastest reaction's top on the layer with one molecule missing, from the reactants, in eV"}]}